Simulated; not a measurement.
{"formula": "Y4Rh3Ga16", "space_group": "P4/mmm", "property": "orbital make-up of the electronic states", "method": {"name": "r²SCAN, with Löwdin's projections of the states", "program": "our DFT code", "known_error": "In our tests on 61 crystals, our DFT code and VASP agreed within 0.05 eV on a centre and 1 point on a share nine times in ten, but another choice of orbitals often changes a share by 10 to 60% of itself, and typically moves a centre by 0.1 eV, or by 0.3 for an early metal's d and 0.7 for a metal's p."}, "notes": ["Our DFT code projects the states on free atoms' orbitals, made orthogonal by Löwdin's method, and our own script averages over energy, so counts and shares are approximate.", "A shell's centre is the mean energy of the middle 80% of its filled states, over all its element's atoms, and its marks are the means around their 10% and 90% points. Its count includes its share of the bonds, so a formally empty shell has one too.", "Energies are from the Fermi level, and states are counted down to −12 eV, or −17 for Y 4d, Ga 4s and Ga 4p. A shell may have gaps between its marks, so its centre is a mean and needn't be a level. Weight in a distant band can pull a mark far out, and the centre too.", "Densities of states are of both spins, and are converged to about 5%, except beside narrow peaks and in dips. Those at the Fermi level are averaged over about 0.1 eV, so beside a steep edge they take in its tail.", "The rest of the states lies in shells that aren't named, such as most elements' outer s, or in no orbital, as between the atoms. Most metals' empty p shells aren't projected on, so their neighbours' counts and shares take in part of that weight.", "The d shell of Y is wide enough to take in part of the neighbours' states, so its weight in the filled states and at the Fermi level can be too high."], "values": {"filled_shells": {"Y 4d": {"electrons_per_atom": 2.3, "centre_eV": -2.81, "lower_mark_eV": -7.0, "upper_mark_eV": -0.6}, "Rh 4d": {"electrons_per_atom": 8.3, "centre_eV": -3.05, "lower_mark_eV": -5.0, "upper_mark_eV": -1.4}, "Ga 4s": {"electrons_per_atom": 1.0, "centre_eV": -6.64, "lower_mark_eV": -9.7, "upper_mark_eV": -2.9}, "Ga 4p": {"electrons_per_atom": 2.0, "centre_eV": -3.49, "lower_mark_eV": -8.1, "upper_mark_eV": -0.8}}, "states_at_the_fermi_level_per_eV_per_atom": 0.16, "mean_states_per_eV_per_atom_in_ranges_from_the_fermi_level": {"−1.5 to 0 eV": 0.39, "−0.3 to 0 eV": 0.23, "0 to 0.3 eV": 0.17, "0 to 1.5 eV": 0.3}, "shares_at_the_fermi_level_percent": {"Ga 4p": 54, "Y 4d": 21, "Rh 4d": 13, "Ga 4s": 9, "the rest": 3}, "states_at_the_fermi_level_per_eV_per_atom_of_its_element": {"Y 4d": 0.2, "Rh 4d": 0.16, "Ga 4s": 0.021, "Ga 4p": 0.12}}, "structure": {"cell": {"a": 6.089, "c": 11.126}, "sites": [["Y", "4i", 0, 0.5, 0.1934], ["Rh", "1a", 0, 0, 0], ["Rh", "2e", 0, 0.5, 0.5], ["Ga", "2g", 0, 0, 0.2244], ["Ga", "2h", 0.5, 0.5, 0.1945], ["Ga", "4j", 0.2879, 0.2879, 0], ["Ga", "8r", 0.2483, 0.2483, 0.3808]], "relaxed_in": "r²SCAN", "starting_structure": "a guess, made by putting other elements into another crystal's structure, and relaxing or resizing it with learned potentials"}, "ground_state": {"method": "r²SCAN", "program": "our DFT code", "energy_above_hull_meV_per_atom": 0, "magnetic_order": "none"}, "notes_on_the_results": {"notes": ["Within 1.5 eV of the Fermi level the density of states, per eV and atom and averaged over about 0.1 eV, is highest (0.58) at the lower end of that range. Within 1.5 eV of the Fermi level it is lowest (0.15) at +0.05 eV."]}, "run_times": {"this_property": ["Our DFT code, r²SCAN single point with density of states (23 atoms, 144 k-points, 726-point k-mesh for the density of states): 1.7 min on 16 vCPUs (Intel Xeon)."]}}